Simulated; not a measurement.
{"formula": "Y6Ru5Ag", "space_group": "Immm", "property": "orbital make-up of the electronic states", "method": {"name": "r²SCAN, with Löwdin's projections of the states", "program": "our DFT code", "known_error": "In our tests on 61 crystals, our DFT code and VASP agreed within 0.05 eV on a centre and 1 point on a share nine times in ten, but another choice of orbitals often changes a share by 10 to 60% of itself, and typically moves a centre by 0.1 eV, or by 0.3 for an early metal's d and 0.7 for a metal's p."}, "notes": ["Our DFT code projects the states on free atoms' orbitals, made orthogonal by Löwdin's method, and our own script averages over energy, so counts and shares are approximate.", "A shell's centre is the mean energy of the middle 80% of its filled states, over all its element's atoms, and its marks are the means around their 10% and 90% points. Its count includes its share of the bonds, so a formally empty shell has one too.", "Energies are from the Fermi level, and states are counted down to −12 eV, or −17 for Y 4d. A shell may have gaps between its marks, so its centre is a mean and needn't be a level. Weight in a distant band can pull a mark far out, and the centre too.", "Densities of states are of both spins, and are converged to about 5%, except beside narrow peaks and in dips. Those at the Fermi level are averaged over about 0.1 eV, so beside a steep edge they take in its tail.", "The rest of the states lies in shells that aren't named, such as most elements' outer s, or in no orbital, as between the atoms. Most metals' empty p shells aren't projected on, so their neighbours' counts and shares take in part of that weight.", "The d shell of Y is wide enough to take in part of the neighbours' states, so its weight in the filled states and at the Fermi level can be too high."], "values": {"filled_shells": {"Y 4d": {"electrons_per_atom": 2.0, "centre_eV": -1.82, "lower_mark_eV": -3.3, "upper_mark_eV": -0.5}, "Ru 4d": {"electrons_per_atom": 7.5, "centre_eV": -1.48, "lower_mark_eV": -2.6, "upper_mark_eV": -0.6}, "Ag 4d": {"electrons_per_atom": 9.7, "centre_eV": -5.37, "lower_mark_eV": -5.4, "upper_mark_eV": -5.1}}, "states_at_the_fermi_level_per_eV_per_atom": 0.52, "mean_states_per_eV_per_atom_in_ranges_from_the_fermi_level": {"−1.5 to 0 eV": 1.57, "−0.3 to 0 eV": 0.56, "0 to 0.3 eV": 0.46, "0 to 1.5 eV": 0.44}, "shares_at_the_fermi_level_percent": {"Ru 4d": 38, "Y 4d": 38, "Ag 4d": 1, "the rest": 23}, "states_at_the_fermi_level_per_eV_per_atom_of_its_element": {"Y 4d": 0.4, "Ru 4d": 0.48, "Ag 4d": 0.046}}, "structure": {"cell": {"a": 4.85, "b": 6.883, "c": 14.465}, "sites": [["Y", "4g", 0, 0.2386, 0], ["Y", "8l", 0, 0.256, 0.3291], ["Ru", "2b", 0, 0.5, 0.5], ["Ru", "4i", 0, 0, 0.1661], ["Ru", "4j", 0.5, 0, 0.3348], ["Ag", "2c", 0.5, 0.5, 0]], "relaxed_in": "r²SCAN", "starting_structure": "a guess, made by putting other elements into another crystal's structure, and relaxing or resizing it with learned potentials"}, "ground_state": {"method": "r²SCAN", "program": "our DFT code", "energy_above_hull_meV_per_atom": 21, "magnetic_order": "none"}, "notes_on_the_results": {"notes": ["Within 1.5 eV of the Fermi level the density of states, per eV and atom and averaged over about 0.1 eV, is highest (2.69) at −1.40 eV. It stays above half of that from −1.73 to −0.53 eV, which reaches beyond those 1.5 eV. Within 1.5 eV of the Fermi level it is lowest (0.31) at +0.55 eV."]}, "run_times": {"this_property": ["Our DFT code, r²SCAN single point with density of states (12 atoms, 8×8×8 k-mesh, 14×14×14 k-mesh for the density of states): 65 s on 16 vCPUs (AMD EPYC)."]}}